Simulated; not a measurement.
{"formula": "Fr2Rb2CdSb2", "space_group": "R-3m", "property": "band gap", "method": {"name": "HSE06, without phonons or spin–orbit coupling, but for the values that name the coupling", "program": "dft", "known_error": "In our tests on 150 semiconductors to which it gave 1 to 4 eV, HSE06 missed the measured gap by 0.3 eV on average, and was up to about 1 eV too narrow in ionic ones."}, "notes": ["The change that spin–orbit coupling makes to the gap is from HSE06 made self-consistent with it.", "Coordinates of k are in the reciprocal axes of the conventional cell.", "The remaining notes are on the crystal's structure and ground state.", "Nearly all the compounds of Fr from which the hull is built are copies of like elements' compounds, so a missing competing phase is likelier than usual."], "values": {"band_gap_eV": 1.02, "gap_type": "indirect", "valence_top_at": "zone-boundary point k = (0.5, 0, 0.5)", "conduction_bottom_at": "Γ", "least_direct_gap_eV": 1.22, "least_direct_gap_at": "Γ", "band_gap_with_spin_orbit_eV": 1.0, "gap_type_with_spin_orbit": "direct, or nearly so", "least_direct_gap_with_spin_orbit_eV": 1.0}, "structure": {"cell": {"a": 6.332, "c": 31.985}, "sites": [["Fr", "6c", 0, 0, 0.2056], ["Rb", "6c", 0, 0, 0.3803], ["Cd", "3a", 0, 0, 0], ["Sb", "6c", 0, 0, 0.0828]], "relaxed_in": "r²SCAN+rVV10", "starting_structure": "a guess, made by putting other elements into another crystal's structure, with its cell estimated from like compounds, by learned potentials and a fit to DFT's volumes"}, "ground_state": {"method": "r²SCAN+rVV10", "program": "dft", "energy_above_hull_meV_per_atom": 10, "band_gap_eV": 0.72, "band_gap_with_spin_orbit_eV": 0.71, "magnetic_order": "none"}, "run_times": {"this_property": ["HSE06 single point with band energies (7 atoms, 49 k-points, bands at 3 k-points): 14 s on 32 vCPUs (Intel Xeon).", "HSE06 single point with band energies (7 atoms, 16 k-points, bands at 1 k-point): 13 s on 16 vCPUs (Intel Xeon).", "HSE06+SOC single point with band energies (7 atoms, 16 k-points, bands at 1 k-point): 3.1 min on 32 vCPUs (Intel Xeon).", "Together these used 1.8 vCPU-hours."]}}